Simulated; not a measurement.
{"material": "amorphous Ge₃₅Si₂₀S₄₅", "family": "chalcogenide glasses", "design": {"Ge": 35, "As": 0, "Sb": 0, "Si": 20, "Ga": 0, "chalcogens": {"S": 100}}, "nominal_atomic_percent": {"Ge": 35, "Si": 20, "S": 45.0}, "method": "One small cell of this glass, which a learned potential quenched from the melt. r²SCAN-D3 in the DFT code relaxed the atoms without spin, in a cell whose volume the potential had set, and HSE06 was run on the result. A gap lies between a cell's highest filled and lowest empty levels at Γ. The gap without tail states leaves about four orbitals per hundred atoms out of each band. The formation energy is from the elements' crystals, with no correction. The quench is many orders of magnitude faster than any real melt's, and the glass has no hydrogen or pores, so a deposited film may be denser or lighter. This composition may crystallise or unmix when it is really melted. In tests r²SCAN-D3 lowered the potential's resting cells by 20 to 75 meV/atom, so the potential's structures are approximate.", "check_against_measurements": "None of these values has been checked against measurements.", "atoms_in_the_cell": {"Ge": 28, "S": 36, "Si": 16}, "shows_crystalline_order": false, "formation_energy_ev_per_atom": -0.254, "r2scan_gap_ev": 0.543, "r2scan_gap_without_tail_states_ev": 1.717, "hse06_gap_ev": 0.81, "hse06_gap_without_tail_states_ev": 2.125, "relaxation": {"converged": true, "steps": 13, "energy_change_ev": -1.986, "largest_force_left_ev_per_angstrom": 0.019}, "structure_from_the_learned_potential": {"cubic_cell_side_angstrom": 13.078, "positions_angstrom": {"Ge": [[10.909, 2.025, 4.123], [6.978, 6.565, 5.864], [7.803, 2.786, 5.932], [11.758, 0.709, 6.083], [11.955, 1.277, 1.913], [1.197, 4.057, 8.534], [5.592, 4.946, 4.518], [11.062, 2.04, 8.05], [4.662, 12.619, 11.965], [7.196, 4.209, 2.742], [10.591, 11.853, 7.236], [1.259, 4.676, 4.859], [10.851, 5.687, 6.175], [1.148, 0.833, 5.404], [8.426, 2.22, 3.618], [7.009, 9.054, 6.36], [8.157, 4.494, 9.187], [9.338, 9.498, 4.636], [11.848, 4.338, 4.354], [8.985, 5.915, 2.533], [3.286, 5.15, 3.454], [11.962, 1.222, 10.242], [9.15, 7.003, 4.718], [11.393, 5.315, 2.087], [11.708, 4.391, 8.203], [8.576, 4.925, 6.799], [10.391, 5.193, 10.241], [11.906, 3.66, 11.774]], "S": [[5.581, 3.16, 5.963], [1.705, 2.977, 6.391], [6.53, 5.091, 12.414], [11.078, 9.032, 3.029], [1.445, 6.534, 6.238], [7.665, 2.235, 9.408], [4.504, 8.492, 9.458], [3.009, 10.991, 11.44], [7.437, 0.187, 3.199], [5.223, 11.797, 1.023], [6.16, 5.612, 9.242], [8.982, 12.067, 10.557], [8.399, 12.555, 7.112], [5.427, 11.508, 8.89], [4.234, 1.3, 3.028], [2.881, 7.396, 3.134], [0.985, 2.035, 2.834], [3.056, 12.65, 6.071], [10.779, 7.407, 9.587], [7.935, 8.997, 8.477], [8.28, 7.669, 1.226], [6.883, 9.484, 11.633], [6.474, 1.847, 0.251], [4.51, 2.707, 10.388], [12.11, 10.37, 10.496], [1.031, 9.831, 4.983], [11.459, 8.048, 12.928], [11.023, 3.331, 0.868], [2.506, 0.932, 12.837], [1.235, 1.834, 9.682], [9.398, 10.806, 0.565], [10.838, 9.828, 6.356], [1.828, 10.588, 8.408], [3.399, 5.933, 11.087], [3.93, 9.117, 6.013], [0.344, 5.365, 12.353]], "Si": [[5.127, 4.733, 10.837], [10.705, 8.851, 11.115], [5.784, 3.808, 0.876], [10.029, 8.874, 1.228], [2.272, 4.565, 12.289], [8.876, 10.239, 11.643], [5.843, 0.541, 1.837], [2.776, 2.021, 1.646], [2.46, 10.64, 6.35], [3.652, 10.451, 9.524], [10.966, 11.985, 9.685], [6.279, 9.652, 9.571], [2.301, 8.092, 5.043], [2.554, 2.483, 11.283], [3.46, 4.179, 1.227], [8.729, 1.492, 7.731]]}}, "structure_relaxed_by_dft": {"cubic_cell_side_angstrom": 13.078, "positions_angstrom": {"Ge": [[10.823, 2.071, 3.984], [6.799, 6.524, 6.068], [7.587, 2.729, 6.067], [11.679, 0.778, 5.996], [11.817, 1.198, 1.807], [1.288, 4.11, 8.498], [5.564, 4.881, 4.641], [11.071, 2.279, 7.852], [5.47, 12.059, 11.837], [7.191, 4.276, 2.832], [10.761, 11.923, 7.339], [1.145, 4.656, 4.818], [10.74, 5.727, 6.146], [1.035, 0.98, 5.389], [8.308, 2.268, 3.79], [7.082, 8.968, 6.152], [8.184, 4.509, 9.13], [9.608, 9.94, 4.618], [11.68, 4.398, 4.279], [9.014, 6.024, 2.799], [3.251, 5.156, 3.527], [11.93, 1.489, 10.13], [9.108, 7.356, 4.965], [11.397, 5.44, 2.017], [11.794, 4.589, 8.124], [8.504, 4.869, 6.692], [10.387, 5.243, 10.133], [11.633, 3.654, 11.769]], "S": [[5.376, 3.087, 6.043], [1.859, 2.967, 6.319], [6.493, 4.911, 12.411], [11.221, 9.166, 2.987], [1.46, 6.499, 6.217], [8.062, 2.294, 9.762], [4.522, 8.476, 9.312], [3.36, 11.093, 11.33], [7.596, 0.191, 3.151], [5.355, 11.615, 1.08], [6.062, 5.342, 9.172], [9.143, 12.248, 10.613], [8.582, 12.613, 7.243], [5.499, 11.44, 8.557], [4.322, 1.185, 3.058], [2.697, 7.312, 3.036], [0.973, 1.68, 3.025], [2.815, 12.676, 5.636], [10.985, 7.42, 9.682], [8.015, 8.84, 8.343], [8.173, 7.79, 1.601], [6.851, 9.74, 11.431], [6.332, 1.734, 0.215], [4.428, 2.509, 10.486], [12.225, 10.458, 10.644], [0.826, 9.713, 4.988], [11.275, 8.013, 12.982], [10.979, 3.261, 0.922], [2.286, 0.858, 12.982], [1.179, 1.871, 9.75], [9.249, 10.839, 0.613], [10.925, 9.868, 6.594], [1.863, 10.665, 8.3], [3.358, 5.816, 11.119], [3.879, 9.24, 5.763], [0.249, 5.192, 12.107]], "Si": [[5.07, 4.567, 10.855], [10.728, 8.934, 11.159], [5.794, 3.689, 0.94], [9.953, 8.937, 1.335], [2.243, 4.501, 12.384], [8.921, 10.382, 11.635], [5.927, 0.406, 1.835], [2.776, 1.883, 1.762], [2.319, 10.64, 6.199], [3.733, 10.479, 9.358], [11.151, 12.113, 9.84], [6.334, 9.589, 9.294], [2.227, 8.078, 4.964], [2.518, 2.387, 11.461], [3.419, 4.08, 1.338], [8.732, 1.594, 7.823]]}}, "run_times": ["a learned potential's quench at 0.5 K/ps in LAMMPS, 4 melts to a run, 4 runs (400 atoms): 5,236 to 5,360 s each on 4 vCPUs (AMD EPYC).", "a learned potential's quench of 6 small cells in LAMMPS (80 atoms): 155 s on 4 vCPUs (AMD EPYC).", "r²SCAN-D3 relaxation, 6 runs (80 atoms): 80 to 170 s each on 16 vCPUs (AMD EPYC, Intel Xeon).", "r²SCAN-D3 single point, 6 runs (80 atoms): 8 to 28 s each on 16 vCPUs (AMD EPYC, Intel Xeon).", "HSE06 single point, 6 runs (80 atoms): 16 to 38 s each on 16 vCPUs (AMD EPYC)."]}